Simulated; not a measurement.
{"formula": "AuAlSe2", "space_group": "Ibam", "property": "infrared spectrum", "method": {"name": "r²SCAN+rVV10, from the harmonic vibrations at Γ and the Born charges, with the response to a field in r²SCAN", "program": "dft", "known_error": "In our tests of r²SCAN on 200 measured infrared and Raman lines of 41 crystals, half of the frequencies were within 1.6% and nine in ten within 7%, soft ones worst, but no intensity was compared with a measurement."}, "notes": ["By symmetry, the optical modes are 2Ag + 3B1g + 2B2g + 2B3g, seen in Raman spectra alone; 2B1u + 4B2u + 4B3u, seen in infrared spectra alone; and 2Au, seen in neither.", "Only a few kinds of bond are examined in naming a mode's motion, so it may also stretch others.", "The lines are at their harmonic, transverse frequencies. Stability away from Γ wasn't calculated. Intensities are areas, averaged over directions and for a mole of the formula as it's written. A relative one has the largest as 100, and is null where symmetry forbids the line. Brackets give the direction of the field that is absorbed. Only the main shares of the kinetic energy are given.", "The values leave out spin–orbit coupling.", "The remaining notes are on the crystal's structure and ground state.", "The gap in r²SCAN+rVV10 is typically 20 to 30% too narrow, by our tests.", "With spin–orbit coupling a gap in r²SCAN+rVV10 is usually too narrow, so it needn't be nearer the real one than the gap without."], "caution": "The crystal's structure or ground state is in some doubt; see the notes after the results.", "structure": {"cell": {"a": 6.598, "b": 9.407, "c": 6.189}, "sites": [["Au", "4c", 0, 0, 0], ["Al", "4b", 0.5, 0, 0.25], ["Se", "8j", 0.1911, 0.3551, 0]], "relaxed_in": "r²SCAN+rVV10", "starting_structure": "a guess, made by putting other elements into another crystal's structure, and relaxing or resizing it with learned potentials"}, "values": {"infrared_active_lines": 10, "strongest_line_cm-1": 335, "its_intensity_km_per_mol": 429, "total_intensity_km_per_mol": 861, "highest_polar_longitudinal_frequency_cm-1": 382, "lines": [{"frequency_cm-1": 48, "symmetry": "B3u (∥ a)", "relative_intensity": 0, "raman_active": false, "kinetic_energy": "Au 91%"}, {"frequency_cm-1": 58, "symmetry": "B2u (∥ b)", "relative_intensity": 0, "raman_active": false, "kinetic_energy": "Au 65%, Se 27%"}, {"frequency_cm-1": 65, "symmetry": "B1u (∥ c)", "relative_intensity": 0, "raman_active": false, "kinetic_energy": "Au 48%, Se 43%"}, {"frequency_cm-1": 65, "symmetry": "Au", "relative_intensity": null, "raman_active": false, "kinetic_energy": "Au 100%"}, {"frequency_cm-1": 74, "symmetry": "B2u (∥ b)", "relative_intensity": 0, "raman_active": false, "kinetic_energy": "Au 48%, Se 45%"}, {"frequency_cm-1": 93, "symmetry": "B2g", "relative_intensity": null, "raman_active": true, "kinetic_energy": "Se 81%, Al 19%"}, {"frequency_cm-1": 105, "symmetry": "B3g", "relative_intensity": null, "raman_active": true, "kinetic_energy": "Se 77%, Al 23%"}, {"frequency_cm-1": 105, "symmetry": "B3u (∥ a)", "relative_intensity": 0, "raman_active": false, "kinetic_energy": "Se 67%, Au 18%, Al 15%"}, {"frequency_cm-1": 157, "symmetry": "B1g", "relative_intensity": null, "raman_active": true, "kinetic_energy": "Se 93%"}, {"frequency_cm-1": 173, "symmetry": "Au", "relative_intensity": null, "raman_active": false, "kinetic_energy": "Se 100%"}, {"frequency_cm-1": 183, "symmetry": "Ag", "relative_intensity": null, "raman_active": true, "kinetic_energy": "Se 100%", "motion": "stretches Au–Se"}, {"frequency_cm-1": 191, "symmetry": "B1g", "relative_intensity": null, "raman_active": true, "kinetic_energy": "Se 97%", "motion": "stretches Au–Se"}, {"frequency_cm-1": 212, "symmetry": "Ag", "relative_intensity": null, "raman_active": true, "kinetic_energy": "Se 100%"}, {"frequency_cm-1": 221, "symmetry": "B3u (∥ a)", "relative_intensity": 5, "raman_active": false, "kinetic_energy": "Se 61%, Au 39%", "motion": "stretches Au–Se"}, {"frequency_cm-1": 225, "symmetry": "B2u (∥ b)", "relative_intensity": 0, "raman_active": false, "kinetic_energy": "Se 65%, Au 35%", "motion": "stretches Au–Se"}, {"frequency_cm-1": 279, "symmetry": "B3g", "relative_intensity": null, "raman_active": true, "kinetic_energy": "Al 77%, Se 23%", "motion": "stretches Al–Se"}, {"frequency_cm-1": 311, "symmetry": "B2g", "relative_intensity": null, "raman_active": true, "kinetic_energy": "Al 81%, Se 19%", "motion": "stretches Al–Se"}, {"frequency_cm-1": 335, "symmetry": "B1u (∥ c)", "relative_intensity": 100, "raman_active": false, "kinetic_energy": "Al 84%, Se 16%", "motion": "stretches Al–Se"}, {"frequency_cm-1": 342, "symmetry": "B3u (∥ a)", "relative_intensity": 76, "raman_active": false, "kinetic_energy": "Al 78%, Se 22%", "motion": "stretches Al–Se"}, {"frequency_cm-1": 372, "symmetry": "B2u (∥ b)", "relative_intensity": 19, "raman_active": false, "kinetic_energy": "Al 78%, Se 22%", "motion": "stretches Al–Se"}, {"frequency_cm-1": 426, "symmetry": "B1g", "relative_intensity": null, "raman_active": true, "kinetic_energy": "Al 90%", "motion": "stretches Al–Se"}]}, "ground_state": {"method": "r²SCAN+rVV10", "program": "dft", "energy_above_hull_meV_per_atom": 1, "magnetic_order": "none"}, "notes_on_the_results": {"notes": ["The Born charges, as means over directions and each element's atoms, are 0.52 for Au, 2.38 for Al and −1.45 for Se. A line's dipole needn't follow from the mean Born charges, since their principal values run from 0.07 to 1.06 for Au, from 1.32 to 3.12 for Al and from −1.88 to −0.70 for Se.", "The remaining notes are on the crystal's structure and ground state.", "Only estimates put some other structures of this formula higher, so one may still be lower. They rest partly on a stored DFT result in the DFT code's r²SCAN+D4, shifted by a fit to the scale of the DFT code's r²SCAN+rVV10, and partly on a structure that a learned potential relaxed, and DFT didn't."]}, "run_times": {"this_property": ["r²SCAN+rVV10 finite-difference Γ-point phonons with their ground state (8 atoms, 72 k-points): 29 s on 16 vCPUs (AMD EPYC).", "r²SCAN DFPT permittivity and Born charges with their ground state (8 atoms, 72 k-points, further k-points of its own for the field's response): 27 s on 16 vCPUs (AMD EPYC).", "Together these used 15 vCPU-minutes."]}}